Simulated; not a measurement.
{"reaction": "TaH3Cl2 + AlH3 → TaH4Cl + AlH2Cl", "what": "Exchange of ligands in the gas: Cl on Ta changes places with H on the Al of AlH3.", "about": "One reaction of two uncharged molecules in the gas. The first is a precursor for atomic layer or chemical vapour deposition, a fragment of one or the product of its earlier exchanges, and the other a co-reactant, etchant, by-product or radical that it may meet. Such reactions run where doses overlap, and are only analogues of those on a surface. The reaction was listed by rule, so the same pair may react faster in another way, and its molecules may never have been made. Each is taken as a monomer, though some, such as BH3 and many of Al's, dimerise. Formulas show which atoms are joined, and no multiple bonds.", "method": {"program": "PySCF 2.15.1, in Gaussian basis sets with density fitting. Elements beyond Kr have scalar-relativistic core potentials, and lighter ones no relativity.", "search": "The learned potential OrbMol-v2 searched each molecule's shapes, conformers and spins. It sought the path from random guesses with the bonds half made, and by drawing the free molecules together, and followed each saddle down on both sides. Isomers of one complex are taken to interconvert freely.", "structures": "The lowest few forms of each molecule and the lowest path's saddles were relaxed in ωB97X-D3(BJ), in def2-TZVP with def2-SVP on C and H. So were that path's intermediates, and the reactants' complex and the deepest one where the potential binds them by over 34 kJ/mol, in one whole spin. That functional also gave the harmonic vibrations (by finite differences), the dipoles, the Mayer bond orders and the Hirshfeld charges, whose free atoms are spherical, spin-restricted Hartree–Fock ones.", "energies": "Single points on those structures in def2-TZVPD, with no counterpoise correction. ωB97M-V is the main method, and each molecule has the spin that is lowest in it. Open shells are unrestricted, and so is a singlet saddle, pair's complex or molecule with a partly filled d shell, where ωB97X-D3(BJ) finds that lower. Those states were tested for stability only in that functional, from which the others start. The d⁰ molecules of Cr, Ru and Os were tested too, unless a doubt says otherwise, but are taken as open shells only where all four functionals prefer that by 8 kJ/mol or more, since exact exchange favours it. Other singlet molecules are restricted and untested. r²SCAN has no exact exchange, and usually puts barriers too low. Spin–orbit coupling is left out, but for the levels of free O, OH and halogen atoms, which are from separate first-order PBE0 runs in our DFT code.", "CCSD(T)": "On restricted Hartree–Fock orbitals with a frozen core, in def2-TZVPP, plus MP2's change on going to def2-QZVPP. It isn't extrapolated to a complete basis. Transition metals' outer s and p shells, and the d shells of Ga to Br and In to I, are correlated in these valence bases with no counterpoise correction, which overbinds their saddles and complexes (by up to 26 kJ/mol, or 39%, in a few tests in MP2).", "thermal_terms": "Ideal gases at 1 bar, of rigid rotors with unscaled harmonic vibrations, each in one conformer. The entropy of modes under about 100 cm⁻¹ is damped by Grimme's formula. All the methods share these terms.", "rates": "Transition-state theory from the free reactants over each saddle, with Eckart's tunnelling. That is in series with their meeting, as hard spheres 5 Å across, and with the products' parting, by detailed balance with such a meeting (or for a single product, with its falling apart at kT/h). They're forward rates, in the limit of high pressure, with any complex in a steady state. An error of 10 kJ/mol changes one eightfold at 300 °C. The shared entropies' error can be tenfold too, and isn't in the spread."}, "known_errors": ["Against measurements on small molecules, ωB97M-V missed three of our five marks. Its reaction enthalpies are off by 7 kJ/mol on average (8%) in 27 cases with no transition metal, which passed, and by 20 (24%) in 14 with one, which missed. Its 16 rates of abstraction are off threefold on average, which passed. Its 12 other rates are off twentyfold, and their changes between like cases by 106%, which missed. The worst are its only two of transition metals: Ti(NMe2)4 with NH3 is ten million times too slow, for no known reason, and Fe(CO)4 with H2, which changes spin, 20,000 times too fast. Its 20 activation energies are off by 7 kJ/mol (42%), which missed. In that order CCSD(T), which lacks that Ti case, is off by 6%, 16%, elevenfold, eightfold and 21%. Four more cases have no calculated rate. Nearly all the rates are of silanes and germanes, and none is of Mo, W, Ru, Rh or Ir, nor of an exchange between centres, a silylation, an addition to an oxo or a transfer of O.", "In 47 random cases with a rate, most of them small, a separate search from other random starts gave one over ten times higher in 1 (2%), by 300,000 times, and over ten times lower in 2.", "DFT refines only the potential's lowest saddle for a stage, unless that fails. "], "molecules": {"TaH3Cl2": {"spin": "singlet", "reacting_bonds": ["Ta–Cl 2.26 Å, order 1.21"], "charges_e": ["Ta +0.52"], "dipole_D": 1.25, "symmetry_number": 2}, "AlH3": {"spin": "singlet", "reacting_bonds": ["Al–H 1.59 Å, order 0.95"], "charges_e": ["Al +0.49"], "dipole_D": 0.0, "symmetry_number": 6}, "TaH4Cl": {"spin": "singlet", "reacting_bonds": ["Ta–H 1.76 Å, order 0.97"], "charges_e": ["Ta +0.59"], "dipole_D": 1.27, "symmetry_number": 4}, "AlH2Cl": {"spin": "singlet", "reacting_bonds": ["Al–Cl 2.10 Å, order 1.18"], "charges_e": ["Al +0.52"], "dipole_D": 1.3, "symmetry_number": 2}}, "reaction_enthalpy_at_298_K_kJ_mol": {"ωB97M-V": 39.8, "PW6B95-D3(BJ)": 46.2, "PBE0-D3(BJ)": 47.4, "r²SCAN-D4": 48.4, "CCSD(T)": 52.6, "range": "12.8 kJ/mol, 27% of their mean size", "signs": "agree"}, "of_which_zero_point_kJ_mol": -2.5, "reaction_entropy_at_298_K_J_mol_K": 19.7, "ωB97M-V_reaction_free_energy_at_1_bar_kJ_mol": {"100 °C": 32.3, "200 °C": 30.1, "300 °C": 27.8, "400 °C": 25.5}, "paths": [{"whole_spin": "singlet", "tries": 64, "path": "The lowest found. A lower one may exist.", "stages": [{"no_barrier": "On the potential the free reactants can fall together into the products' complex with no barrier. ωB97X-D3(BJ) single points at 20 places on that approach, from +0 to -132 kJ/mol over those molecules in their lowest spins, show none over 4 kJ/mol, though one between two of them wouldn't show, and that functional and basis tend to bind more than ωB97M-V does."}], "lowest_complexes_found": [{"what": "the reactants' complex", "enthalpy_over_the_free_reactants_at_298_K_kJ_mol": {"ωB97M-V": -142.1, "PW6B95-D3(BJ)": -158.5, "PBE0-D3(BJ)": -159.9, "r²SCAN-D4": -158.8, "range": "17.8 kJ/mol, 11% of their mean size", "signs": "agree"}, "entropy_at_298_K_J_mol_K": -152.9, "parting": ["Ta–Cl 2.28 Å, order 1.18", "Al–H 1.72 Å, order 0.40"], "forming": ["Ta–H 1.87 Å, order 0.54", "Al–Cl 4.29 Å, order 0.00"], "other_bonds_between_the_two": ["Ta–Al 2.77 Å, order 0.48", "H–Al 1.72 Å, order 0.40"], "charge_on_the_first_reactants_atoms_e": 0.03}]}], "rates": {"no_saddle": "The methods enter only by the reaction's free energy, so their agreement says nothing of the rate's error.", "°C": [100, 200, 300, 400], "log10_rate_constant_cm3_per_molecule_and_s": {"ωB97M-V": [-14.0, -12.8, -11.9, -11.4], "PW6B95-D3(BJ)": [-14.9, -13.5, -12.5, -11.9], "PBE0-D3(BJ)": [-15.1, -13.6, -12.6, -12.0], "r²SCAN-D4": [-15.2, -13.7, -12.7, -12.0], "CCSD(T)": [-15.8, -14.2, -13.1, -12.4], "range": [1.8, 1.4, 1.2, 1.0]}, "ωB97M-V_log10_chance_per_collision": [-4.7, -3.5, -2.7, -2.1], "ωB97M-V_limited_at_300_°C_by": "the products' parting, so this is only a ceiling, and the need to line up can make the real rate far lower"}, "doubts": ["Some of these results are doubtful; see the notes after them."], "notes_on_the_results": {"doubts": ["At 100 °C and 1 bar a complex's free energy in ωB97M-V is 85 kJ/mol under both the free reactants' and the products'. So once collisions have cooled it the pair can be held there, and the products may come far more slowly than this rate, which counts only free reactants."]}, "run_times": ["search over shapes, conformers and spins, with the learned potential OrbMol-v2, 4 runs (4 to 6 atoms): 13 to 15 s each on 4 vCPUs (AMD EPYC, Intel Xeon).", "ωB97X-D3(BJ) relaxations and vibrations, and single points in four functionals, in PySCF, 4 runs (4 to 6 atoms): 15 to 171 s each on 4 vCPUs (AMD EPYC).", "search for forms with the ligands in other places, with the learned potential OrbMol-v2, 2 runs (6 atoms): 18 to 27 s each on 4 vCPUs (AMD EPYC, Intel Xeon).", "ωB97X-D3(BJ) relaxations and vibrations, and single points in four functionals, in PySCF, 2 runs (6 atoms): 75 to 126 s each on 8 vCPUs (AMD EPYC, Intel Xeon).", "search for a reaction's path, with the learned potential OrbMol-v2 (10 atoms): 150 s on 16 vCPUs (Intel Xeon).", "ωB97X-D3(BJ) single points along a path, in PySCF (10 atoms): 152 s on 8 vCPUs (AMD EPYC).", "ωB97X-D3(BJ) relaxation of a complex, its vibrations, and single points in four functionals, in PySCF (10 atoms): 277 s on 8 vCPUs (AMD EPYC).", "CCSD(T) in a triple-zeta basis, and MP2 in that and a quadruple-zeta one, in PySCF (6 atoms): 83 s on 8 vCPUs (AMD EPYC).", "CCSD(T) in a triple-zeta basis, and MP2 in that and a quadruple-zeta one, in PySCF, 3 runs (4 to 6 atoms): 7 to 66 s each on 4 vCPUs (AMD EPYC)."]}